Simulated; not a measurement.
{"reaction": "ZrH3Cl + SiH4 → ZrH4 + SiH3Cl", "what": "Exchange of ligands in the gas: Cl on Zr changes places with H on the Si of SiH4.", "about": "One reaction of two uncharged molecules in the gas. The first is a precursor for atomic layer or chemical vapour deposition, a fragment of one or the product of its earlier exchanges, and the other a co-reactant, etchant, by-product or radical that it may meet. Such reactions run where doses overlap, and are only analogues of those on a surface. The reaction was listed by rule, so the same pair may react faster in another way, and its molecules may never have been made. Each is taken as a monomer, though some, such as BH3 and many of Al's, dimerise. Formulas show which atoms are joined, and no multiple bonds.", "method": {"program": "PySCF 2.15.1, in Gaussian basis sets with density fitting. Elements beyond Kr have scalar-relativistic core potentials, and lighter ones no relativity.", "search": "The learned potential OrbMol-v2 searched each molecule's shapes, conformers and spins. It sought the path from random guesses with the bonds half made, and by drawing the free molecules together, and followed each saddle down on both sides. Isomers of one complex are taken to interconvert freely.", "structures": "The lowest few forms of each molecule and the lowest path's saddles were relaxed in ωB97X-D3(BJ), in def2-TZVP with def2-SVP on C and H. So were that path's intermediates, and the reactants' complex and the deepest one where the potential binds them by over 34 kJ/mol, in one whole spin. That functional also gave the harmonic vibrations (by finite differences), the dipoles, the Mayer bond orders and the Hirshfeld charges, whose free atoms are spherical, spin-restricted Hartree–Fock ones.", "energies": "Single points on those structures in def2-TZVPD, with no counterpoise correction. ωB97M-V is the main method, and each molecule has the spin that is lowest in it. Open shells are unrestricted, and so is a singlet saddle, pair's complex or molecule with a partly filled d shell, where ωB97X-D3(BJ) finds that lower. Those states were tested for stability only in that functional, from which the others start. The d⁰ molecules of Cr, Ru and Os were tested too, unless a doubt says otherwise, but are taken as open shells only where all four functionals prefer that by 8 kJ/mol or more, since exact exchange favours it. Other singlet molecules are restricted and untested. r²SCAN has no exact exchange, and usually puts barriers too low. Spin–orbit coupling is left out, but for the levels of free O, OH and halogen atoms, which are from separate first-order PBE0 runs in our DFT code.", "CCSD(T)": "On restricted Hartree–Fock orbitals with a frozen core, in def2-TZVPP, plus MP2's change on going to def2-QZVPP. It isn't extrapolated to a complete basis. Transition metals' outer s and p shells, and the d shells of Ga to Br and In to I, are correlated in these valence bases with no counterpoise correction, which overbinds their saddles and complexes (by up to 26 kJ/mol, or 39%, in a few tests in MP2).", "thermal_terms": "Ideal gases at 1 bar, of rigid rotors with unscaled harmonic vibrations, each in one conformer. The entropy of modes under about 100 cm⁻¹ is damped by Grimme's formula. All the methods share these terms.", "rates": "Transition-state theory from the free reactants over each saddle, with Eckart's tunnelling. That is in series with their meeting, as hard spheres 5 Å across, and with the products' parting, by detailed balance with such a meeting (or for a single product, with its falling apart at kT/h). They're forward rates, in the limit of high pressure, with any complex in a steady state. An error of 10 kJ/mol changes one eightfold at 300 °C. The shared entropies' error can be tenfold too, and isn't in the spread."}, "known_errors": ["Against measurements on small molecules, ωB97M-V missed three of our five marks. Its reaction enthalpies are off by 7 kJ/mol on average (8%) in 27 cases with no transition metal, which passed, and by 20 (24%) in 14 with one, which missed. Its 16 rates of abstraction are off threefold on average, which passed. Its 12 other rates are off twentyfold, and their changes between like cases by 106%, which missed. The worst are its only two of transition metals: Ti(NMe2)4 with NH3 is ten million times too slow, for no known reason, and Fe(CO)4 with H2, which changes spin, 20,000 times too fast. Its 20 activation energies are off by 7 kJ/mol (42%), which missed. In that order CCSD(T), which lacks that Ti case, is off by 6%, 16%, elevenfold, eightfold and 21%. Four more cases have no calculated rate. Nearly all the rates are of silanes and germanes, and none is of Mo, W, Ru, Rh or Ir, nor of an exchange between centres, a silylation, an addition to an oxo or a transfer of O.", "In 47 random cases with a rate, most of them small, a separate search from other random starts gave one over ten times higher in 1 (2%), by 300,000 times, and over ten times lower in 2.", "DFT refines only the potential's lowest saddle for a stage, unless that fails. "], "molecules": {"ZrH3Cl": {"spin": "singlet", "reacting_bonds": ["Zr–Cl 2.31 Å, order 1.12"], "charges_e": ["Zr +0.70"], "dipole_D": 0.73, "symmetry_number": 3}, "SiH4": {"spin": "singlet", "reacting_bonds": ["Si–H 1.48 Å, order 0.96"], "charges_e": ["Si +0.29"], "dipole_D": 0.0, "symmetry_number": 12}, "ZrH4": {"spin": "singlet", "reacting_bonds": ["Zr–H 1.85 Å, order 0.96"], "charges_e": ["Zr +0.73"], "dipole_D": 0.0, "symmetry_number": 12}, "SiH3Cl": {"spin": "singlet", "reacting_bonds": ["Si–Cl 2.05 Å, order 1.13"], "charges_e": ["Si +0.34"], "dipole_D": 1.34, "symmetry_number": 3}}, "reaction_enthalpy_at_298_K_kJ_mol": {"ωB97M-V": 134.9, "PW6B95-D3(BJ)": 139.4, "PBE0-D3(BJ)": 138.2, "r²SCAN-D4": 143.5, "CCSD(T)": 144.3, "range": "9.4 kJ/mol, 7% of their mean size", "signs": "agree"}, "of_which_zero_point_kJ_mol": -3.2, "reaction_entropy_at_298_K_J_mol_K": -1.3, "ωB97M-V_reaction_free_energy_at_1_bar_kJ_mol": {"100 °C": 135.4, "200 °C": 135.5, "300 °C": 135.6, "400 °C": 135.7}, "paths": [{"whole_spin": "singlet", "tries": 64, "path": "The lowest found. A lower one may exist.", "stages": [{"no_barrier": "On the potential the free products can fall together into the reactants' complex with no barrier. ωB97X-D3(BJ) single points at 21 places on that approach, from +1 to -182 kJ/mol over those molecules in their lowest spins, show none over 4 kJ/mol, though one between two of them wouldn't show, and that functional and basis tend to bind more than ωB97M-V does."}], "lowest_complexes_found": [{"what": "the reactants' complex", "enthalpy_over_the_free_reactants_at_298_K_kJ_mol": {"ωB97M-V": -35.5, "PW6B95-D3(BJ)": -43.1, "PBE0-D3(BJ)": -43.3, "r²SCAN-D4": -38.8, "range": "7.8 kJ/mol, 19% of their mean size", "signs": "agree"}, "entropy_at_298_K_J_mol_K": -126.8, "parting": ["Zr–Cl 2.34 Å, order 1.06", "Si–H 1.50 Å, order 0.76"], "forming": ["Zr–H 2.21 Å, order 0.18", "Si–Cl 4.86 Å, order 0.00"], "other_bonds_between_the_two": ["Zr–Si 2.82 Å, order 0.42", "Zr–H 2.24 Å, order 0.14"], "charge_on_the_first_reactants_atoms_e": -0.18}]}], "rates": {"no_saddle": "The methods enter only by the reaction's free energy, so their agreement says nothing of the rate's error.", "°C": [100, 200, 300, 400], "log10_rate_constant_cm3_per_molecule_and_s": {"ωB97M-V": [-28.4, -24.4, -21.7, -19.9], "PW6B95-D3(BJ)": [-29.0, -24.9, -22.1, -20.2], "PBE0-D3(BJ)": [-28.9, -24.7, -22.0, -20.1], "r²SCAN-D4": [-29.6, -25.3, -22.5, -20.5], "CCSD(T)": [-29.7, -25.4, -22.6, -20.6], "range": [1.3, 1.0, 0.9, 0.7]}, "ωB97M-V_log10_chance_per_collision": [-19.0, -15.1, -12.5, -10.6], "ωB97M-V_limited_at_300_°C_by": "the products' parting, so this is only a ceiling, and the need to line up can make the real rate far lower"}, "run_times": ["search over shapes, conformers and spins, with the learned potential OrbMol-v2, 4 runs (5 atoms): 9 to 13 s each on 4 vCPUs (AMD EPYC, Intel Xeon).", "ωB97X-D3(BJ) relaxations and vibrations, and single points in four functionals, in PySCF, 4 runs (5 atoms): 22 to 47 s each on 4 vCPUs (AMD EPYC, Intel Xeon).", "search for a reaction's path, with the learned potential OrbMol-v2 (10 atoms): 189 s on 16 vCPUs (AMD EPYC).", "ωB97X-D3(BJ) single points along a path, in PySCF (10 atoms): 62 s on 8 vCPUs (AMD EPYC).", "ωB97X-D3(BJ) relaxation of a complex, its vibrations, and single points in four functionals, in PySCF (10 atoms): 339 s on 8 vCPUs (AMD EPYC).", "CCSD(T) in a triple-zeta basis, and MP2 in that and a quadruple-zeta one, in PySCF, 4 runs (5 atoms): 16 to 60 s each on 4 vCPUs (AMD EPYC, Intel Xeon)."]}